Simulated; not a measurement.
{"material": "Pnnm OsAs₂(101) on P4/nmm PrOCl(001)", "family": "junctions of semiconductors and insulators", "design": {"substrate": "PrOCl", "film": "OsAs2", "fit": 1}, "method": "One abrupt interface between two stoichiometric slabs in vacuum, at 0 K, with the film strained to the substrate. Indices are on the axes of each space group's standard setting. Each crystal was relaxed beforehand in r²SCAN+rVV10 in VASP. The learned potential PET-MAD ranked its faces and endings, and with D3 chose the arrangement, and but for magnetic metals and some other magnets set the film's thinning and inner displacements and each slab's far face, which DFT holds as they are. r²SCAN+rVV10 in our DFT code (PAW, 480 eV, dipole correction) relaxed up to 6 Å on each side of the interface, and the same atoms of each slab alone, for up to three pairs of endings. The values are those of the pair with the highest work of separation less the cost of its two cuts, which is the potential's less what the bare slabs gain in DFT. Band edges are those of the unstrained bulk crystals in HSE06, plus any spin–orbit shift from r²SCAN in VASP, lined up by the atoms' potentials in each slab's middle, and followed to the interface along any field there.", "check_against_measurements": {"summary": "The valence offsets were compared with published measurements on 103 pairs, whatever face was measured, and the conduction offsets on 40, many of them derived from measured gaps. They were 0.91 and 0.93 eV off (root mean square). Half of the valence offsets were within 0.38 eV, but 19 missed by over 1 eV, and the worst by 3.9 eV. Sorted afterwards, those with a face that is said to be made neutral by a partly filled plane, or with a warning of a field, did no better than predicting no change, and those with a gap of over 6 eV were about 1.2 eV off. The work and the dipole are unchecked. About a fifth of the library was added after this comparison: most of its magnets, ordered alloys and semimetals, every crystal of over 24 atoms, and those with Pr, Nd or a noble gas.", "properties": {"valence offset": {"bar": "missed, with a mean error in a change of 0.92 eV, against a bar of 0.35 and 1.76 for predicting no change", "least_change_taken_as_resolved": "0.95 eV"}, "conduction offset": {"bar": "missed, with a mean error in a change of 0.70 eV, against a bar of 0.35 and 1.42 for predicting no change", "least_change_taken_as_resolved": "0.95 eV"}}}, "warnings": ["The 4f electrons of Pr are held in the core, as for a trivalent atom, by pslibrary's PAW files with an added f projector that was set by agreement with VASP.", "In real PrOCl, 4f levels can lie inside this gap, which may then be narrower by over 1 eV, with a higher valence edge, and neither code has them.", "Nothing tests how far the two crystals would react in time, or whether this interface could be grown. Other faces, endings or oxygen contents can give very different values."], "caution": "Some of these results are doubtful; see the notes after them.", "substrate": {"formula": "PrOCl", "space_group": "P4/nmm", "lattice_lengths_A": [4.068, 4.068, 6.804], "face": "(001)", "cells_in_the_ending": 1, "outer_planes_before_relaxing": "Cl, Pr at 1.3 Å, O₂ at 2.5 Å", "on_the_relaxed_bare_face": "each element's outermost atom lies at a depth of 0.0 Å for Cl, 1.4 Å for Pr and 2.6 Å for O", "hse06_gap_eV": 5.89, "r2scan_rvv10_gap_without_spin_orbit_coupling_eV": 4.99, "spin_orbit_coupling_included": true, "bare_ionisation_energy_eV": 7.98, "bare_electron_affinity_eV": 2.09}, "film": {"formula": "OsAs2", "space_group": "Pnnm", "lattice_lengths_A": [5.411, 6.197, 3.027], "face": "(101)", "cells_in_the_ending": 1, "outer_planes_before_relaxing": "As₂, Os₂ at 0.5 Å, As₂ at 0.9 Å, As₂ at 2.6 Å", "on_the_relaxed_bare_face": "each element's outermost atom lies at a depth of 0.0 Å for As and 0.4 Å for Os", "note": "The lattice lengths are the unstrained crystal's, and the bare levels the strained film's.", "hse06_gap_eV": 1.25, "r2scan_rvv10_gap_without_spin_orbit_coupling_eV": 0.81, "spin_orbit_coupling_included": true, "bare_ionisation_energy_eV": 5.49, "bare_electron_affinity_eV": 4.24}, "fit": "2 cells of OsAs₂(101) on 5 of PrOCl(001), with [11-1] along [120], in 82.7 Å² and 198 atoms; the film is strained by +3.8% and +3.7% in the plane and −1.4% along its normal", "values": {"valence_offset_eV": 3.03, "conduction_offset_eV": -1.61, "work_of_separation_J_per_m2": 0.32, "shortest_distance_across_A": 2.65, "interface_dipole_eV": 0.54, "alignment": "straddling (type I), with the lower conduction edge in OsAs₂ and the higher valence edge in OsAs₂"}, "standard_errors": {}, "definitions": {"valence_offset_eV": "The film's valence edge less the substrate's.", "conduction_offset_eV": "The film's conduction edge less the substrate's.", "work_of_separation_J_per_m2": "The energy to part the interface into two relaxed slabs, with the film still strained.", "shortest_distance_across_A": "The shortest distance between an atom of the substrate and one of the film.", "interface_dipole_eV": "How far joining raises the film's levels against the substrate's, from where a common vacuum level puts them."}, "search": ["the learned potential PET-MAD, with D3's dispersion, relaxed 32 placings, and has a work of separation of 0.38 J/m² for this one", "PrOCl ends, before relaxing and in one cell of its face, in Cl, Pr at 1.3 Å, O₂ at 2.5 Å", "OsAs₂ ends, before relaxing and in one cell of its face, in As₂, Os₂ at 0.5 Å, As₂ at 0.9 Å, As₂ at 2.6 Å", "the potential has no spin, and was given La in place of Pr"], "other_endings": [], "bonding": "shortest distance across 2.65 Å (Os–Cl, the film's atom first); contacts within 1.17 times their covalent radii and 0.7 Å of both atoms' shortest: Os–Cl 1.2 per nm² at 2.65 Å, As–Pr 1.2 per nm² at 3.66 Å", "structure": {"cell_A": [[4.068, 8.136, 0.0], [-8.136, 4.068, 0.0], [0.0, 0.0, 56.0]], "symbols": "Cl Pr O O Pr Cl Cl Pr O O Pr Cl Cl Pr O O Pr Cl Cl Pr O O Pr Cl Cl Pr O O Pr Cl Cl Pr O O Pr Cl Cl Pr O O Pr Cl Cl Pr O O Pr Cl Cl Pr O O Pr Cl Cl Pr O O Pr Cl Cl Pr O O Pr Cl Cl Pr O O Pr Cl Cl Pr O O Pr Cl Cl Pr O O Pr Cl Cl Pr O O Pr Cl As As Os Os As As As As Os Os As As As As Os Os As As As As Os Os As As As As Os Os As As As As Os Os As As As As Os Os As As As As Os Os As As As As Os Os As As As As Os Os As As As As Os Os As As As As Os Os As As As As Os Os As As As As Os Os As As As As Os Os As As As As Os Os As As As As Os Os As As As As Os Os As As", "substrate_atoms": 90, "positions_from_the_learned_potential_A": [[-2.03, 4.07, 6.51], [-4.06, 6.1, 7.93], [-4.06, 4.07, 9.16], [-2.03, 6.1, 9.16], [-2.03, 4.07, 10.38], [-4.07, 6.1, 11.75], [-2.03, 4.07, 13.5], [-4.07, 6.1, 14.83], [-4.07, 4.07, 16.03], [-2.03, 6.1, 16.03], [-2.03, 4.07, 17.23], [-4.07, 6.1, 18.56], [-2.03, 4.07, 20.31], [-4.06, 6.11, 21.66], [-4.07, 4.06, 22.85], [-2.0, 6.1, 22.89], [-2.05, 4.06, 24.07], [-4.0, 6.03, 25.36], [-2.03, 8.14, 6.51], [-4.06, 10.17, 7.93], [-4.06, 8.14, 9.16], [-2.03, 10.17, 9.16], [-2.03, 8.14, 10.38], [-4.07, 10.17, 11.75], [-2.03, 8.14, 13.5], [-4.07, 10.17, 14.83], [-4.07, 8.14, 16.03], [-2.03, 10.17, 16.03], [-2.03, 8.14, 17.23], [-4.07, 10.17, 18.56], [-2.03, 8.14, 20.31], [-4.08, 10.16, 21.66], [-4.07, 8.14, 22.91], [-2.06, 10.16, 22.89], [-2.04, 8.13, 24.11], [-4.02, 10.0, 25.74], [-6.1, 4.07, 6.51], [0.0, 2.03, 7.93], [-8.13, 4.07, 9.16], [-6.1, 6.1, 9.16], [-6.1, 4.07, 10.38], [-0.0, 2.03, 11.75], [-6.1, 4.07, 13.5], [-0.0, 2.03, 14.83], [0.0, 0.0, 16.03], [-6.1, 6.1, 16.03], [-6.1, 4.07, 17.23], [-0.0, 2.03, 18.56], [-6.1, 4.07, 20.31], [0.01, 2.04, 21.68], [-4.07, 12.18, 22.89], [-6.09, 6.1, 22.87], [-6.1, 4.07, 24.09], [-0.04, 2.03, 25.25], [2.03, 4.07, 6.51], [0.0, 6.1, 7.93], [0.01, 4.07, 9.16], [2.04, 6.1, 9.16], [-6.1, 8.14, 10.38], [0.0, 6.1, 11.75], [2.03, 4.07, 13.5], [0.0, 6.1, 14.83], [-0.0, 4.07, 16.03], [2.03, 6.1, 16.03], [2.03, 4.07, 17.23], [0.0, 6.1, 18.56], [2.03, 4.07, 20.31], [0.02, 6.1, 21.67], [0.02, 4.1, 22.93], [2.04, 6.1, 22.98], [-6.08, 8.11, 24.18], [0.12, 6.49, 25.82], [2.03, 8.14, 6.51], [-4.06, 2.03, 7.93], [0.01, 8.14, 9.16], [-2.03, 2.03, 9.16], [2.04, 8.14, 10.38], [-0.0, 10.17, 11.75], [2.03, 8.14, 13.5], [-0.0, 10.17, 14.83], [-0.0, 8.14, 16.03], [-2.03, 2.03, 16.03], [2.03, 8.14, 17.23], [-0.0, 10.17, 18.56], [2.03, 8.14, 20.31], [-0.02, 10.16, 21.64], [0.01, 8.12, 22.89], [-2.05, 2.04, 22.85], [2.03, 8.16, 24.11], [-0.09, 10.19, 25.34], [-0.53, 4.6, 49.49], [-4.02, 4.91, 49.49], [-0.36, 6.98, 49.07], [-2.46, 3.11, 49.07], [-0.28, 9.58, 48.95], [-0.84, 1.08, 48.95], [-1.95, 4.07, 46.96], [-5.48, 4.48, 46.96], [-1.9, 6.59, 46.57], [-3.93, 2.49, 46.57], [0.22, 2.97, 46.15], [1.7, 8.7, 46.15], [-3.44, 3.58, 44.38], [-0.86, 6.02, 44.38], [-3.38, 6.08, 43.96], [0.69, 4.04, 43.96], [-1.3, 2.47, 43.52], [0.2, 8.18, 43.53], [-4.9, 3.1, 41.78], [-2.31, 5.53, 41.78], [-4.84, 5.59, 41.35], [-0.77, 3.56, 41.35], [-2.75, 1.99, 40.92], [0.78, 1.6, 40.92], [-0.25, 4.65, 39.17], [-3.77, 5.05, 39.17], [-0.19, 7.14, 38.75], [-2.22, 3.07, 38.75], [-0.14, 9.64, 38.31], [-0.68, 1.11, 38.32], [-1.7, 4.16, 36.57], [-5.22, 4.56, 36.57], [-1.65, 6.65, 36.14], [-3.68, 2.59, 36.14], [0.44, 3.05, 35.71], [1.94, 8.76, 35.71], [-3.16, 3.68, 33.96], [-0.57, 6.11, 33.96], [-3.1, 6.17, 33.54], [0.97, 4.14, 33.53], [-1.01, 2.56, 33.1], [0.48, 8.28, 33.11], [-4.66, 3.19, 31.36], [-2.06, 5.6, 31.35], [-4.57, 5.67, 30.92], [-0.51, 3.66, 30.94], [-2.5, 2.08, 30.56], [-7.09, 5.75, 30.54], [-0.07, 4.67, 28.62], [-3.59, 5.07, 28.62], [-6.1, 5.26, 28.44], [-1.98, 3.06, 28.46], [0.18, 9.69, 28.06], [-0.41, 1.25, 28.07], [-2.57, 10.71, 49.49], [2.08, 6.94, 49.49], [-6.46, 4.94, 49.07], [-4.5, 9.22, 49.07], [-6.39, 7.54, 48.95], [-2.87, 7.18, 48.95], [-3.99, 10.17, 46.96], [0.63, 6.51, 46.96], [0.13, 0.49, 46.57], [2.18, 4.52, 46.57], [-1.82, 9.07, 46.15], [-4.4, 6.66, 46.15], [2.66, 5.62, 44.38], [-6.96, 3.98, 44.38], [2.72, 8.11, 43.96], [-1.35, 10.14, 43.96], [-3.33, 8.57, 43.52], [-5.9, 6.15, 43.53], [1.21, 5.13, 41.78], [-4.35, 11.63, 41.78], [1.26, 7.62, 41.35], [-2.8, 9.66, 41.35], [-4.78, 8.09, 40.92], [-1.25, 7.7, 40.92], [-2.28, 10.75, 39.17], [2.34, 7.08, 39.17], [-6.29, 5.11, 38.75], [-4.26, 9.17, 38.75], [-6.24, 7.6, 38.31], [-2.71, 7.21, 38.32], [-3.74, 10.26, 36.57], [0.88, 6.6, 36.57], [-7.75, 4.62, 36.14], [-5.71, 8.69, 36.14], [-1.59, 9.15, 35.71], [-4.16, 6.73, 35.71], [-5.19, 9.78, 33.96], [-6.68, 4.08, 33.96], [3.0, 8.2, 33.54], [-1.06, 10.24, 33.53], [-3.05, 8.67, 33.1], [-5.62, 6.24, 33.11], [1.45, 5.21, 31.33], [-4.11, 11.69, 31.35], [1.52, 7.69, 30.9], [-2.55, 9.76, 30.89], [-4.53, 8.19, 30.47], [-1.0, 7.76, 30.49], [-2.11, 10.85, 28.62], [2.51, 7.11, 28.61], [-0.0, 7.26, 28.32], [-4.0, 9.19, 28.34], [-6.0, 7.65, 27.84], [-2.48, 7.33, 28.03]], "relaxed_positions_A": [[-2.03, 4.07, 6.51], [-4.06, 6.1, 7.93], [-4.06, 4.07, 9.16], [-2.03, 6.1, 9.16], [-2.03, 4.07, 10.38], [-4.07, 6.1, 11.75], [-2.03, 4.07, 13.5], [-4.07, 6.1, 14.83], [-4.07, 4.07, 16.03], [-2.03, 6.1, 16.03], [-2.03, 4.07, 17.23], [-4.07, 6.1, 18.56], [-2.03, 4.07, 20.31], [-4.05, 6.11, 21.64], [-4.06, 4.06, 22.79], [-1.99, 6.1, 22.86], [-2.06, 4.05, 24.03], [-3.97, 6.02, 25.3], [-2.03, 8.14, 6.51], [-4.06, 10.17, 7.93], [-4.06, 8.14, 9.16], [-2.03, 10.17, 9.16], [-2.03, 8.14, 10.38], [-4.07, 10.17, 11.75], [-2.03, 8.14, 13.5], [-4.07, 10.17, 14.83], [-4.07, 8.14, 16.03], [-2.03, 10.17, 16.03], [-2.03, 8.14, 17.23], [-4.07, 10.17, 18.56], [-2.03, 8.14, 20.31], [-4.09, 10.16, 21.63], [-4.07, 8.14, 22.85], [-2.05, 10.16, 22.8], [-2.03, 8.15, 24.04], [-3.99, 10.15, 25.5], [-6.1, 4.07, 6.51], [0.0, 2.03, 7.93], [-8.13, 4.07, 9.16], [-6.1, 6.1, 9.16], [-6.1, 4.07, 10.38], [0.0, 2.03, 11.75], [-6.1, 4.07, 13.5], [0.0, 2.03, 14.83], [0.0, 0.0, 16.03], [-6.1, 6.1, 16.03], [-6.1, 4.07, 17.23], [0.0, 2.03, 18.56], [-6.1, 4.07, 20.31], [0.01, 2.05, 21.66], [-4.07, 12.19, 22.8], [-6.08, 6.11, 22.82], [-6.1, 4.06, 24.0], [-0.01, 1.99, 25.17], [2.03, 4.07, 6.51], [0.0, 6.1, 7.93], [0.01, 4.07, 9.16], [2.04, 6.1, 9.16], [-6.1, 8.14, 10.38], [0.0, 6.1, 11.75], [2.03, 4.07, 13.5], [0.0, 6.1, 14.83], [0.0, 4.07, 16.03], [2.03, 6.1, 16.03], [2.03, 4.07, 17.23], [0.0, 6.1, 18.56], [2.03, 4.07, 20.31], [0.02, 6.09, 21.65], [0.02, 4.1, 22.91], [2.04, 6.09, 22.91], [-6.06, 8.1, 24.11], [0.11, 6.56, 25.76], [2.03, 8.14, 6.51], [-4.06, 2.03, 7.93], [0.01, 8.14, 9.16], [-2.03, 2.03, 9.16], [2.04, 8.14, 10.38], [0.0, 10.17, 11.75], [2.03, 8.14, 13.5], [0.0, 10.17, 14.83], [0.0, 8.14, 16.03], [-2.03, 2.03, 16.03], [2.03, 8.14, 17.23], [0.0, 10.17, 18.56], [2.03, 8.14, 20.31], [-0.01, 10.16, 21.6], [0.01, 8.12, 22.83], [-2.05, 2.04, 22.8], [2.04, 8.15, 24.02], [-0.1, 10.2, 25.25], [-0.57, 4.6, 49.46], [-4.06, 4.9, 49.45], [-0.39, 6.97, 49.03], [-2.5, 3.11, 49.03], [-0.32, 9.57, 48.91], [-0.88, 1.08, 48.91], [-1.99, 4.07, 46.92], [-5.51, 4.47, 46.92], [-1.94, 6.59, 46.53], [-3.96, 2.48, 46.53], [0.18, 2.96, 46.11], [1.66, 8.69, 46.12], [-3.48, 3.58, 44.35], [-0.89, 6.01, 44.35], [-3.42, 6.07, 43.92], [0.65, 4.04, 43.92], [-1.33, 2.47, 43.49], [0.16, 8.18, 43.49], [-4.93, 3.09, 41.74], [-2.35, 5.53, 41.74], [-4.88, 5.59, 41.31], [-0.81, 3.55, 41.31], [-2.79, 1.98, 40.88], [0.74, 1.59, 40.89], [-0.29, 4.64, 39.14], [-3.8, 5.04, 39.14], [-0.23, 7.13, 38.71], [-2.26, 3.07, 38.71], [-0.17, 9.63, 38.28], [-0.71, 1.11, 38.28], [-1.74, 4.16, 36.53], [-5.26, 4.56, 36.53], [-1.68, 6.65, 36.1], [-3.71, 2.58, 36.1], [0.4, 3.04, 35.67], [1.9, 8.76, 35.68], [-3.2, 3.67, 33.93], [-0.61, 6.11, 33.92], [-3.14, 6.16, 33.5], [0.93, 4.13, 33.5], [-1.05, 2.56, 33.07], [0.45, 8.27, 33.07], [-4.7, 3.19, 31.33], [-2.11, 5.58, 31.31], [-4.59, 5.67, 30.89], [-0.52, 3.68, 30.91], [-2.53, 2.07, 30.56], [-7.12, 5.77, 30.51], [-0.12, 4.67, 28.56], [-3.65, 5.04, 28.59], [-6.13, 5.29, 28.4], [-2.02, 3.04, 28.44], [0.14, 9.72, 28.06], [-0.47, 1.27, 28.07], [-2.6, 10.7, 49.46], [2.04, 6.94, 49.45], [-6.5, 4.94, 49.03], [-4.53, 9.21, 49.03], [-6.42, 7.54, 48.91], [-2.91, 7.18, 48.91], [-4.02, 10.17, 46.92], [0.59, 6.51, 46.92], [0.09, 0.48, 46.53], [2.14, 4.52, 46.53], [-1.85, 9.06, 46.11], [-4.44, 6.66, 46.12], [2.62, 5.61, 44.35], [-7.0, 3.98, 44.35], [2.68, 8.1, 43.92], [-1.38, 10.14, 43.92], [-3.37, 8.57, 43.49], [-5.94, 6.14, 43.49], [1.17, 5.13, 41.74], [-4.38, 11.63, 41.74], [1.23, 7.62, 41.31], [-2.84, 9.65, 41.31], [-4.82, 8.08, 40.88], [-1.29, 7.69, 40.89], [-2.32, 10.74, 39.14], [2.3, 7.08, 39.14], [-6.33, 5.1, 38.71], [-4.29, 9.17, 38.71], [-6.28, 7.6, 38.28], [-2.75, 7.21, 38.28], [-3.77, 10.26, 36.53], [0.84, 6.59, 36.53], [-7.78, 4.62, 36.1], [-5.75, 8.68, 36.1], [-1.63, 9.15, 35.67], [-4.2, 6.72, 35.68], [-5.23, 9.77, 33.93], [-6.71, 4.07, 33.92], [2.96, 8.2, 33.5], [-1.1, 10.23, 33.5], [-3.08, 8.66, 33.07], [-5.66, 6.24, 33.07], [1.41, 5.21, 31.29], [-4.14, 11.69, 31.32], [1.51, 7.7, 30.86], [-2.56, 9.77, 30.88], [-4.56, 8.17, 30.47], [-1.04, 7.78, 30.47], [-2.16, 10.86, 28.6], [2.46, 7.11, 28.59], [-0.01, 7.28, 28.31], [-4.03, 9.16, 28.37], [-6.01, 7.67, 27.75], [-2.53, 7.34, 28.08]], "largest_force_eV_per_A": 0.02}, "notes_on_the_results": {"warnings": ["Alone, the slab of OsAs₂ has states deep in its gap, as a face that isn't fully reconstructed does. Its bare levels, the dipole and the work may therefore be far from a real surface's, and so may the line-up where the crystals hardly bond.", "The joined cell has next to no gap in r²SCAN, so the offsets depend on how the states there are filled."]}, "run_times": ["structure search with the learned potential PET-MAD and D3 (198 atoms): 477 s on 16 vCPUs (AMD EPYC).", "r²SCAN+rVV10 potentials and edges of a bulk crystal in our DFT code, 2 runs (6 atoms): 6 to 11 s each on 16 vCPUs (AMD EPYC, Intel Xeon).", "HSE06 band edges of a bulk crystal in our DFT code (6 atoms): 62 s on 16 vCPUs (AMD EPYC).", "HSE06 band edges of a bulk crystal in our DFT code (6 atoms): 9 s on 16 vCPUs (AMD EPYC).", "r²SCAN+rVV10 relaxation of a slab in our DFT code, 3 runs (90 to 198 atoms): 157 to 1,250 s each on 16 vCPUs (Intel Xeon).", "r²SCAN+rVV10 single point of a slab in our DFT code (198 atoms): 409 s on 60 vCPUs (Intel Xeon).", "r²SCAN+rVV10 single point of a slab in our DFT code, 2 runs (90 to 108 atoms): 191 to 319 s each on 16 vCPUs (Intel Xeon)."]}